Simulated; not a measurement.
{"series": "The size of Cd on a site of Ge in crystals with a gap, at the charge 0", "what_changes": "the host", "about": "These values are gathered from the members' own records, and the series may have further members that aren't given here. A pair of members is compared in the methods that have both. The methods disagree on it if two put it in opposite orders, each by more than any stated margin, and it's otherwise too close to tell if one is within that margin. Signs are counted likewise. A percentage is null where the mean size is within the margin. Agreement between methods doesn't show that they're right.", "quantities": [{"quantity": "the relaxation volume, in Å³", "methods_and_checks": ["Plane-wave PAW DFT, from supercells' stresses, with each method on its own lattice. Against measurements, and as a share of their mean size, HSE06 missed the volumes of 12 dopants in Si, Ge, GaAs and diamond by 20% on average, the pressure shifts of 16 levels in Si, Ge, GaAs and InP by 19%, and the traceless dipoles of 6 defects in Si and diamond by 26%, with every clear sign right. Most of those levels' shifts are largely the band's own. No other host was checked, and so no oxide or nitride."], "members": [{"member": "germanium", "note": "This volume may depend on the supercell."}, {"member": "rutile GeO2", "HSE06": 10.0, "DD-r²SCAN": 9.6, "r²SCAN": 10.4}]}]}